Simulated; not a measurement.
{"series": "Pairs of Mn on a site of Ga with a defect on a site of N in wurtzite GaN, at the charge +1", "what_changes": "the partner", "about": "These values are gathered from the members' own records, and the series may have further members that aren't given here. A pair of members is compared in the methods that have both. The methods disagree on it if two put it in opposite orders, each by more than any stated margin, and it's otherwise too close to tell if one is within that margin. Signs are counted likewise. A percentage is null where the mean size is within the margin. Agreement between methods doesn't show that they're right.", "quantities": [{"quantity": "the relaxation volume with the Fermi level tied to the conduction band's edge, in Å³", "methods_and_checks": ["Plane-wave PAW DFT, from supercells' stresses, with each method on its own lattice. Against measurements, and as a share of their mean size, HSE06 missed the volumes of 12 dopants in Si, Ge, GaAs and diamond by 20% on average, the pressure shifts of 16 levels in Si, Ge, GaAs and InP by 19%, and the traceless dipoles of 6 defects in Si and diamond by 26%, with every clear sign right. Most of those levels' shifts are largely the band's own. No other host was checked, and so no oxide or nitride."], "members": [{"member": "As on a site of N", "HSE06": 21.5, "DD-r²SCAN": 21.4, "r²SCAN": 21.1}, {"member": "F on a site of N", "HSE06": 14.8, "DD-r²SCAN": 14.4, "r²SCAN": 14.1}, {"member": "O on a site of N", "HSE06": 8.1, "DD-r²SCAN": 8.0, "r²SCAN": 7.7}, {"member": "P on a site of N", "HSE06": 18.8, "DD-r²SCAN": 18.8, "r²SCAN": 18.4}, {"member": "S on a site of N", "HSE06": 19.6, "DD-r²SCAN": 19.6, "r²SCAN": 19.3}, {"member": "a vacancy of N", "HSE06": 5.4, "DD-r²SCAN": 5.3, "r²SCAN": 4.7}], "agreement": {"margin": 0.7, "all methods": {"on_each_member's_sign": {"agree": 6, "disagree": 0}, "on_each_pair's_order": {"agree": 15, "disagree": 0}}, "DD-r²SCAN against HSE06": {"on_each_member's_sign": {"agree": 6, "disagree": 0}, "on_each_pair's_order": {"agree": 15, "disagree": 0}, "mean_difference": -0.117, "mean_absolute_difference_as_percent_of_the_mean_size": 0.8, "mean_absolute_difference_in_changes_between_members_as_percent_of_their_mean_size": 1.9}, "r²SCAN against HSE06": {"on_each_member's_sign": {"agree": 6, "disagree": 0}, "on_each_pair's_order": {"agree": 15, "disagree": 0}, "mean_difference": -0.483, "mean_absolute_difference_as_percent_of_the_mean_size": 3.3, "mean_absolute_difference_in_changes_between_members_as_percent_of_their_mean_size": 2.4}}}]}